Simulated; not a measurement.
{"series": "Reactions with SiCl2 in the gas: insertion, at a precursor's I", "what_changes": "the precursor, which may be a fragment of one or the product of its earlier exchanges, and may never have been made", "about": "These values are gathered from the members' own records, and the series may have further members that aren't given here. A pair of members is compared in the methods that have both. The methods disagree on it if two put it in opposite orders, each by more than any stated margin, and it's otherwise too close to tell if one is within that margin. Signs are counted likewise. A percentage is null where the mean size is within the margin. Agreement between methods doesn't show that they're right.", "quantities": [{"quantity": "the reaction's enthalpy at 298 K, in kJ/mol", "methods_and_checks": ["Single points in def2-TZVPD in PySCF, on ωB97X-D3(BJ) structures (or in a few cases ωB97X-V's) that the learned potential OrbMol-v2 proposed, with harmonic thermal terms. Each is one reaction of free molecules in the gas, which was listed by rule, and the pair may react faster in another way. Against measurements on small molecules, ωB97M-V missed three of our five marks. Its reaction enthalpies are off by 7 kJ/mol on average (8%) in 27 cases with no transition metal, which passed, and by 20 (24%) in 14 with one, which missed. Its 16 rates of abstraction are off threefold on average, which passed. Its 12 other rates are off twentyfold, and their changes between like cases by 106%, which missed. The worst are its only two of transition metals: Ti(NMe2)4 with NH3 is ten million times too slow, for no known reason, and Fe(CO)4 with H2, which changes spin, 20,000 times too fast. Its 20 activation energies are off by 7 kJ/mol (42%), which missed. In that order CCSD(T), which lacks that Ti case, is off by 6%, 16%, elevenfold, eightfold and 21%. Four more cases have no calculated rate. Nearly all the rates are of silanes and germanes, and none is of Mo, W, Ru, Rh or Ir, nor of an exchange between centres, a silylation, an addition to an oxo or a transfer of O."], "members": [{"note": "Its own record has doubts.", "ωB97M-V": -113.8, "PW6B95-D3(BJ)": -125.0, "PBE0-D3(BJ)": -140.3, "r²SCAN-D4": -150.5}, {"note": "Its own record has doubts.", "ωB97M-V": -49.9, "PW6B95-D3(BJ)": -66.7, "PBE0-D3(BJ)": -76.4, "r²SCAN-D4": -65.7}, {"note": "Its own record has doubts.", "ωB97M-V": -112.3, "PW6B95-D3(BJ)": -122.9, "PBE0-D3(BJ)": -134.7, "r²SCAN-D4": -120.7}, {"note": "Its own record has doubts.", "ωB97M-V": -97.2, "PW6B95-D3(BJ)": -102.0, "PBE0-D3(BJ)": -117.0, "r²SCAN-D4": -107.7}, {"note": "Its own record has doubts.", "ωB97M-V": -140.5, "PW6B95-D3(BJ)": -152.9, "PBE0-D3(BJ)": -158.4, "r²SCAN-D4": -138.7}, {"note": "Its own record has doubts.", "ωB97M-V": -132.5, "PW6B95-D3(BJ)": -144.2, "PBE0-D3(BJ)": -160.9, "r²SCAN-D4": -158.1}, {"note": "Its own record has doubts.", "ωB97M-V": -126.0, "PW6B95-D3(BJ)": -142.1, "PBE0-D3(BJ)": -147.3, "r²SCAN-D4": -129.8}, {"note": "Its own record has doubts.", "ωB97M-V": -76.7, "PBE0-D3(BJ)": -89.7, "r²SCAN-D4": -72.6}]}, {"quantity": "the enthalpy of the fastest path's highest saddle over the free reactants at 298 K, in kJ/mol", "methods_and_checks": ["Single points in def2-TZVPD in PySCF, on ωB97X-D3(BJ) structures (or in a few cases ωB97X-V's) that the learned potential OrbMol-v2 proposed, with harmonic thermal terms. Each is one reaction of free molecules in the gas, which was listed by rule, and the pair may react faster in another way. Against measurements on small molecules, ωB97M-V missed three of our five marks. Its reaction enthalpies are off by 7 kJ/mol on average (8%) in 27 cases with no transition metal, which passed, and by 20 (24%) in 14 with one, which missed. Its 16 rates of abstraction are off threefold on average, which passed. Its 12 other rates are off twentyfold, and their changes between like cases by 106%, which missed. The worst are its only two of transition metals: Ti(NMe2)4 with NH3 is ten million times too slow, for no known reason, and Fe(CO)4 with H2, which changes spin, 20,000 times too fast. Its 20 activation energies are off by 7 kJ/mol (42%), which missed. In that order CCSD(T), which lacks that Ti case, is off by 6%, 16%, elevenfold, eightfold and 21%. Four more cases have no calculated rate. Nearly all the rates are of silanes and germanes, and none is of Mo, W, Ru, Rh or Ir, nor of an exchange between centres, a silylation, an addition to an oxo or a transfer of O."], "members": [{"member": "CuI + SiCl2 → Cu(SiCl2I)", "note": "Its own record has doubts.", "ωB97M-V": -91.1, "PW6B95-D3(BJ)": -104.9, "PBE0-D3(BJ)": -116.9, "r²SCAN-D4": -128.2}, {"member": "MoO2I2 + SiCl2 → MoO2(SiCl2I)I", "note": "Its own record has doubts.", "ωB97M-V": -67.4, "PW6B95-D3(BJ)": -79.7, "PBE0-D3(BJ)": -92.1, "r²SCAN-D4": -85.2}, {"member": "SiH2I2 + SiCl2 → SiH2ISiCl2I", "note": "Its own record has doubts.", "ωB97M-V": 39.4, "PW6B95-D3(BJ)": 17.4, "PBE0-D3(BJ)": 6.8, "r²SCAN-D4": 9.7}], "agreement": {"margin": 4.0, "all methods": {"on_each_member's_sign": {"agree": 3, "disagree": 0}, "on_each_pair's_order": {"agree": 3, "disagree": 0}}, "PW6B95-D3(BJ) against ωB97M-V": {"on_each_member's_sign": {"agree": 3, "disagree": 0}, "on_each_pair's_order": {"agree": 3, "disagree": 0}, "mean_difference": -16.0, "mean_absolute_difference_as_percent_of_the_mean_size": 24.3, "mean_absolute_difference_in_changes_between_members_as_percent_of_their_mean_size": 7.4}, "PBE0-D3(BJ) against ωB97M-V": {"on_each_member's_sign": {"agree": 3, "disagree": 0}, "on_each_pair's_order": {"agree": 3, "disagree": 0}, "mean_difference": -27.7, "mean_absolute_difference_as_percent_of_the_mean_size": 42.0, "mean_absolute_difference_in_changes_between_members_as_percent_of_their_mean_size": 6.1}, "r²SCAN-D4 against ωB97M-V": {"on_each_member's_sign": {"agree": 3, "disagree": 0}, "on_each_pair's_order": {"agree": 3, "disagree": 0}, "mean_difference": -28.2, "mean_absolute_difference_as_percent_of_the_mean_size": 42.7, "mean_absolute_difference_in_changes_between_members_as_percent_of_their_mean_size": 14.8}}}]}